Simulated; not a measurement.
{"property": "binding of a point defect to a dislocation", "host": "W", "host_structure": "bcc", "dislocation": "1/2⟨111⟩ edge dislocation", "burgers_vector": "1/2⟨111⟩, 2.73 Å long", "line": "⟨112⟩", "glide_plane": "{110}", "defect": "Bi in place of W", "series": ["Substitutes for W, and its vacancy, at the 1/2⟨111⟩ edge dislocation in W, by defect", "Bi in place of W at the dislocations of W, by dislocation", "Substitutional Bi at the 1/2⟨111⟩ edge dislocation in bcc elements, by host"], "definition": "The defect's energy in the perfect crystal less that at its best place found at the core, each over the same cell without it, so that a positive value means attraction. The defect is defined by the atoms added and removed, and may take any shape.", "cell": "A periodic cell of 609 atoms, 7.7 Å long along the line, has two straight dislocations of opposite sign. Each lies 24 Å from the nearest other, and the cell was strained to cancel its mean normal stresses across the line, which leaves shear stresses of up to 0.2 GPa. One dislocation takes the defect.", "method": "Plane-wave PAW DFT in our DFT code, at 0 K, with no vibrations or spin–orbit coupling. Every run has a cutoff of 330 eV (the middle of its fade, and below the program's default for many elements), with our DFT code's larger frozen core for W, and Gaussian smearing of 0.25 eV. PBEsol relaxed the structures, at its own lattice. The values in r²SCAN and RPBE are single points on those, scaled to each one's own volume. Each supercell's energy follows our DFT code's search for lower electronic states, magnetic ones included. The reference is a perfect supercell of 216 atoms with the same length along the line. Forces are under 0.02 eV/Å, with the atoms over 11 Å across the line from the defect held, on a 1×1×2 k-mesh that is shifted by a quarter step. Half-shifted meshes of 2×2×8 and 3×3×8 in the two cells, run from the same moments with no new search, change PBEsol's binding by +0.17 eV, which is added to each method's value. They also decide between places within 0.08 eV.", "search": "At the core the learned potential PET-MAD made 48 relaxations, from unlike sites and from random leaps. DFT relaxed 5 structures: the lowest of those and some sites picked for their strain or bonding. The perfect crystal was searched likewise, with 1 in DFT.", "known_errors": "This kind of calculation narrowly missed its check against measurements. r²SCAN gave 9 of 13 bindings within a factor of 1.5 (median error 18%), while H in Al, N in Fe, O in Ta and Ag in Al were 36 to 70% too weak. Differences between like cases had 13 of 16 signs right, but a median error of 53%, where 50% was allowed. That covers only the hosts Al, Fe, Ni, Cu, Ag, Ta and W. In a test with embedded-atom potentials, this cell bound a vacancy 6% more strongly in W and 2% more strongly in Fe than a cell over twice as wide. In 5 DFT repeats, a line at least half as long again changed the binding by 0.015 eV (3%) on average. In 11 random cases, a search twice as wide and from another seed changed none by over 0.03 eV (3%). On nine bindings in Al, Cu, Mo and W, eight of them in smaller cells, r²SCAN in VASP differed by 0.012 eV (2%) on average, and by at most 0.035 eV (9%). On 27 in Al, Nb and Ta it differed by 0.029 eV (4%) on average, and most for Fe, whose moments differed too: by 0.12 eV (14%) in Ta, and by 0.23 eV in Nb, where our DFT code found no binding. In 58 tests of r²SCAN, PBEsol and RPBE on small cells, these settings gave forces within 0.5% of those at 600 eV with the default cores.", "binding_energy_eV": {"PBEsol": 2.49, "r²SCAN": 2.65, "RPBE": 2.53}, "agreement": "All find attraction. They span 0.16 eV, or 6% of their mean size.", "by_place": {"about": "PBEsol's binding at each unlike place that it relaxed, on the relaxations' mesh, plus the finer meshes' change of the best place's binding. So the other rows can be 0.1 eV off.", "columns": ["x from the core's middle (Å)", "y", "the clean site's volume (% over the crystal's)", "nearest atoms", "binding (eV)"], "rows": [[0.3, 1.8, 16.7, "14 W at 2.79–3.47 Å", 2.49], [-0.7, 1.8, 16.0, "13 W at 2.79–3.45 Å", 2.45], [-1.0, -0.5, -2.9, "11 W at 2.60–3.20 Å", 0.41], [-4.7, -14.0, -0.1, "14 W at 2.80–3.20 Å", -0.02, "between the dislocations"], [-0.2, -2.9, -5.0, "14 W at 2.69–3.15 Å", -0.47]]}, "structures_in_PBEsol": {"about": "Of the main states. Atoms are given in Å from the guest, with z along the line, and at the core y normal to {110}. The crystal's nearest neighbours are 2.73 Å apart. A Löwdin charge depends on its basis, and suits only a comparison of the two places.", "clean_core": {"atoms_unlike_the_crystal's_by_common_neighbour_analysis_in_7.73_ang_of_line": {"other": 12}}, "at_the_core": {"ang_from_the_core's_middle": 1.8, "side": "away from the extra half-plane (stretched)", "clean_site's_Voronoi_volume_percent_over_the_crystal's": 16.7, "nearest_atoms": "14 W at 2.79–3.47 Å", "ang_off_its_site": 0.14, "host_atoms_that_moved_over_0.3_bonds": 0, "Lowdin_charge_e": -0.01, "moment_added_to_the_cell_muB": 0.0, "atoms": ["Bi 0.00 0.00 0.00", "W 0.40 -2.42 1.32", "W -0.43 -2.43 -1.30", "W 1.08 2.19 -1.35", "W -1.08 2.19 1.36", "W -1.39 -0.06 -2.65", "W 1.38 -0.05 2.65", "W -2.06 2.16 -1.30", "W 2.06 2.17 1.30", "W 3.32 0.06 0.04", "W -3.33 0.05 -0.03", "W 2.09 -2.35 -1.24", "W -2.12 -2.36 1.25", "W 2.35 0.01 -2.55", "W -2.36 0.01 2.55", "W 2.92 -2.26 1.34", "W -2.95 -2.27 -1.34"]}, "in_the_perfect_crystal": {"nearest_atoms": "14 W at 2.81–3.18 Å", "ang_off_its_site": 0.0, "host_atoms_that_moved_over_0.3_bonds": 0, "Lowdin_charge_e": 0.05, "moment_added_to_the_cell_muB": 0.0, "atoms": ["Bi 0.00 0.00 0.00", "W -0.95 0.00 -2.64", "W 0.95 0.00 2.64", "W -0.94 2.30 1.32", "W 0.94 -2.30 -1.32", "W 0.94 2.31 -1.33", "W -0.94 -2.31 1.33", "W -2.82 0.00 -0.01", "W 2.82 0.00 0.01", "W 1.84 0.00 -2.58", "W -1.84 0.00 2.58", "W 1.83 2.25 1.29", "W -1.83 -2.25 -1.29", "W 1.83 -2.25 1.30", "W -1.83 2.25 -1.30"]}}, "run_times": ["PBEsol relaxation of the host alone in the dipole's cell, with a search for lower electronic states, in our DFT code (609 atoms): 160 s on one H200.", "a search of a defect's sites and shapes, with the learned potential PET-MAD, 2 runs (216 to 609 atoms): 79 to 271 s each on 16 vCPUs (AMD EPYC).", "PBEsol relaxation of the defect in the dipole's cell, with a search for lower electronic states, in our DFT code, 5 runs (609 atoms): 130 to 134 s each on one H100.", "PBEsol single point of the host alone in the dipole's cell, on a finer mesh, in our DFT code (609 atoms): 91 s on one H200.", "PBEsol single point of the defect in the dipole's cell, on a finer mesh, in our DFT code, 2 runs (609 atoms): 98 to 109 s each on one H100.", "r²SCAN single point of the defect in the dipole's cell, with a search for lower electronic states, in our DFT code (609 atoms): 199 s on one H100.", "r²SCAN single point of the host alone in the dipole's cell, with a search for lower electronic states, in our DFT code (609 atoms): 192 s on one H200.", "RPBE single point of the defect in the dipole's cell, with a search for lower electronic states, in our DFT code (609 atoms): 112 s on one H100.", "RPBE single point of the host alone in the dipole's cell, with a search for lower electronic states, in our DFT code (609 atoms): 109 s on one H200.", "PBEsol relaxation of the host alone in the perfect supercell, with a search for lower electronic states, in our DFT code (216 atoms): 879 s on 8 vCPUs (AMD EPYC).", "PBEsol relaxation of the defect in the perfect supercell, with a search for lower electronic states, in our DFT code (216 atoms): 1,254 s on 8 vCPUs (AMD EPYC).", "PBEsol single point of the host alone in the perfect supercell, on a finer mesh, in our DFT code (216 atoms): 26 s on one H200.", "PBEsol single point of the defect in the perfect supercell, on a finer mesh, in our DFT code (216 atoms): 28 s on one H100.", "r²SCAN single point of the defect in the perfect supercell, with a search for lower electronic states, in our DFT code (216 atoms): 29 s on one H100.", "r²SCAN single point of the host alone in the perfect supercell, with a search for lower electronic states, in our DFT code (216 atoms): 1,447 s on 8 vCPUs (AMD EPYC).", "RPBE single point of the defect in the perfect supercell, with a search for lower electronic states, in our DFT code (216 atoms): 24 s on one H100.", "RPBE single point of the host alone in the perfect supercell, with a search for lower electronic states, in our DFT code (216 atoms): 934 s on 8 vCPUs (AMD EPYC)."]}